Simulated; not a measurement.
{"property": "nucleation of a metal on a surface: a small cluster, flat against heaped", "metal": "Mn", "atoms": 5, "substrate": "bare TiN(111), ending in Ti", "series": ["Mn clusters on bare TiN(111), ending in Ti, by the number of atoms", "Clusters of 5 atoms on bare TiN(111), ending in Ti, by the metal", "Clusters of 5 Mn atoms, by the substrate"], "slab": "The slab was cut from the bulk crystal, with 7 atomic layers, of which 4 are Ti. The lowest 3 are held at the bulk's places. A held layer of O covers its back. Its cell has 96 atoms. This slab's lowest state is magnetic in r²SCAN+rVV10, and more weakly so in RPBE, which wasn't checked against a measurement.", "method": "Plane-wave PAW DFT, with a dipole correction, a 3×3 k-mesh and 0.15 eV of Gaussian smearing, from which the energies are extrapolated to none. PBEsol (cutoff 510 eV) chose the structures. r²SCAN+rVV10 (570 eV) and RPBE (510 eV) relaxed those again wherever they give a value, with no wider search. All are on r²SCAN+rVV10's lattice. In the DFT code each final energy had a search for lower electronic states with collinear spins, which doesn't try every magnetic order. There is no spin–orbit, zero-point or thermal term, and no vibrations were calculated. The free atom is in each method's lowest state, which needn't be the real atom's.", "search": "The learned potentials PET-MAD-S v1.6.0 and PET-OMat-S v1.0.0 (with D3) and a third one relaxed 470 random, grown and altered starts, and any that split or came within 4.3 Å of its periodic image was dropped. PBEsol at 450 eV on a 2×2 k-mesh shifted off Γ began to relax 25 of their low structures, and went on with 8, of which 3 had the full settings. A potential also chose some of the relaxations' steps, but every structure here ends on DFT's own forces (at most 0.06 eV/Å, or 0.08 in the other relaxed methods).", "definitions": "A cluster is heaped if an atom sits on top of others, or stands over 1.2 Å above one and clearly further from the slab, so an upright one counts. Any other is called flat, and can be tilted, puckered or even three-dimensional. Either may be a saddle. One under which a bond of the slab has parted counts apart, as reacted. Reactions, alloying and defects weren't searched for. But for their difference, the energies are of the lower of flat and heaped, and a positive binding is a gain.", "known_errors": "This method missed our own marks against measurements. In r²SCAN+rVV10, dimers' binding on metals had a median error of 47% (0.09 eV; always guessing the measured median gives 34%), too strong in 6 of 14, with the right sign in 10 of 11 changes over 0.1 eV. Lone atoms' binding, nearly all on metals, had a median error of 26% (0.53 eV; always guessing the measured median gives 15%), too strong in 21 of 26, with the right sign in 48 of 62 changes over 0.1 eV. Whether the flat cluster of six is the lower gave the observed wetting in 50 of 59 pairs, and wrongly said 'wets' in 9 and 'does not wet' in 0, while guessing that metals alone are wetted gets 50. No nitride, silica or passivated face was among these. A search of twice the effort from another seed, on 25 random pairs of this sort, ended over 0.1 eV lower for 8 of 129 structures and as much higher for 1 (by at most 1.2 eV, or 11% of that one's binding against free atoms). It found 6 forms that the first hadn't, and missed 3. With a denser mesh (and a metal one layer thicker) or a wider sheet, the binding per atom of 12 clusters of four against free atoms moved by at most 0.09 eV (2%). Heaped less flat moved by at most 0.11 eV (10% of its mean size), but for one case whose new search missed the lowest heap, by 2.0 eV.", "doubts": ["Some of these results are doubtful; see the notes after them."], "energies_eV": {"heaped less flat, for the whole cluster (positive if flat is lower)": {"PBEsol": 1.18, "r²SCAN+rVV10": 0.96, "RPBE": 0.88}, "binding per atom, against lone adatoms": {"PBEsol": 0.4, "r²SCAN+rVV10": 0.27, "RPBE": 0.21}, "binding of the last atom, against a lone adatom": {"PBEsol": 0.6, "r²SCAN+rVV10": 0.11, "RPBE": 0.1}, "binding per atom, against free atoms": {"PBEsol": 3.86, "r²SCAN+rVV10": 3.32, "RPBE": 2.93}, "binding against two clusters, of 3 and 2 atoms": {"PBEsol": 0.62, "r²SCAN+rVV10": 0.54, "RPBE": 0.31}}, "agreement_on_the_sign": {"heaped less flat, for the whole cluster (positive if flat is lower)": "all 3 methods agree", "binding per atom, against lone adatoms": "all 3 methods agree"}, "structures_in_PBEsol": {"surface_cell_ang": [[10.35, 0.0], [-5.17, 8.96]], "flat": {"shape": "planar", "raised_atoms": 0, "distances_between_neighbours_ang": [2.28, 2.29, 2.31, 2.32, 2.79, 2.86], "each_atom's_nearest_in_the_slab_ang": ["Ti 2.61, Ti 2.71, Ti 2.82", "Ti 2.61, Ti 2.71, Ti 2.83", "Ti 2.61, Ti 2.75, Ti 2.76", "Ti 2.40, Ti 2.40", "Ti 2.61, Ti 2.75, Ti 2.76"], "heights_over_the_clean_slab's_highest_atom_but_H_ang": [2.12, 2.12, 2.12, 1.88, 2.12], "largest_move_of_a_slab_atom_but_H_ang": 0.1, "bader_charge_e": -1.99, "atoms'_Hirshfeld_moments_muB": [3.5, 3.5, 3.5, -0.9, 3.5], "moment_of_the_cell_muB": 9.8, "work_function_eV": 3.92, "binding_within_the_cluster_lifted_off_and_frozen_eV": 6.7, "binding_of_that_frozen_cluster_to_the_slab_eV": 12.62, "distance_to_its_periodic_image_ang": 6.3, "atoms_from_its_middle_ang": ["Mn -1.79 1.43 0.05", "Mn -1.79 -1.43 0.05", "Mn 1.80 1.40 0.05", "Mn -0.03 0.00 -0.19", "Mn 1.81 -1.40 0.05"], "nearest_slab_atoms_ang": ["Ti 0.07 1.47 -2.08", "Ti 0.07 -1.48 -2.08", "Ti -2.45 0.00 -2.03", "Ti 2.59 0.00 -2.02", "Ti -2.49 2.95 -2.08", "Ti -2.49 -2.95 -2.08", "Ti 2.65 2.95 -2.07", "Ti 2.65 -2.95 -2.07", "N 0.93 0.00 -3.24", "N -1.65 1.49 -3.23", "N -1.65 -1.50 -3.23"]}, "heaped": {"shape": "three-dimensional", "raised_atoms": 1, "distances_between_neighbours_ang": [2.34, 2.34, 2.34, 2.34, 2.73, 2.75, 2.84, 2.84], "each_atom's_nearest_in_the_slab_ang": ["Ti 2.49, Ti 2.64, Ti 2.79", "Ti 3.61", "Ti 2.49, Ti 2.68, Ti 2.83", "Ti 2.49, Ti 2.63, Ti 2.79", "Ti 2.49, Ti 2.68, Ti 2.83"], "heights_over_the_clean_slab's_highest_atom_but_H_ang": [2.02, 3.28, 2.03, 2.02, 2.03], "largest_move_of_a_slab_atom_but_H_ang": 0.07, "bader_charge_e": -1.79, "atoms'_Hirshfeld_moments_muB": [3.1, -3.2, 3.2, 3.1, 3.2], "moment_of_the_cell_muB": 6.2, "work_function_eV": 3.98, "binding_within_the_cluster_lifted_off_and_frozen_eV": 7.43, "binding_of_that_frozen_cluster_to_the_slab_eV": 10.71, "distance_to_its_periodic_image_ang": 6.6, "atoms_from_its_middle_ang": ["Mn -1.90 -0.54 -0.26", "Mn -0.01 -0.01 1.00", "Mn -0.47 1.91 -0.24", "Mn 0.48 -1.91 -0.26", "Mn 1.89 0.55 -0.24"], "nearest_slab_atoms_ang": ["Ti 1.29 -0.73 -2.29", "Ti -1.28 0.75 -2.29", "Ti -1.25 -2.18 -2.22", "Ti 1.28 2.22 -2.25", "Ti -3.83 -0.72 -2.27", "Ti 1.29 -3.68 -2.27", "Ti -1.26 3.71 -2.28", "Ti 3.85 0.77 -2.28", "N -0.41 2.27 -3.43", "N 2.17 0.77 -3.43"]}}, "lone_adatom": {"binding_against_the_free_atom_eV": {"PBEsol": 3.46, "r²SCAN+rVV10": 3.05, "RPBE": 2.72}, "in_PBEsol": {"each_atom's_nearest_in_the_slab_ang": ["Ti 2.62, Ti 2.63, Ti 2.64"], "heights_over_the_clean_slab's_highest_atom_but_H_ang": [2.0], "largest_move_of_a_slab_atom_but_H_ang": 0.04, "bader_charge_e": -0.46, "atoms'_Hirshfeld_moments_muB": [3.9], "moment_of_the_cell_muB": -1.3, "work_function_eV": 4.16}}, "free_atom's_unpaired_electrons": {"PBEsol": 5.0, "r²SCAN+rVV10": 5.0, "RPBE": 5.0}, "clean_slab_in_PBEsol": {"work_function_eV": 4.6}, "other_runs": "Those of the lone adatom, the clean slab and the other references are in this pair's record of two atoms, and each smaller cluster's in its own.", "notes_on_the_results": {"doubts": ["The program questioned the state or energy of the lone adatom in RPBE (unconfirmed_state).", "The clean slab is magnetic in PBEsol, r²SCAN+rVV10 and RPBE, which may be an artefact, and the energies there include whatever of that magnetism the metal quenches."]}, "run_times": ["relaxations with a learned potential, and not DFT, 5 runs (101 atoms): 1 to 17 s each on one shared H100.", "search for a cluster's structures on the learned potential PET-MAD-S v1.6.0 (101 atoms): 474 s on 8 vCPUs (Intel Xeon).", "search for a cluster's structures on the learned potential PET-OMat-S v1.0.0 (101 atoms): 472 s on 8 vCPUs (Intel Xeon).", "PBEsol points of a first look at a cluster, in the DFT code, 12 runs (101 atoms): 160 to 1,101 s each on 16 vCPUs (AMD EPYC, AMD EPYC 9755, Intel Xeon, Intel Xeon 6975P-C).", "PBEsol points of a first look at a cluster (first steps chosen on PET-MAD-S v1.6.0, corrected to them), in the DFT code, 8 runs (101 atoms): 358 to 941 s each on 16 vCPUs (Intel Xeon, Intel Xeon 6975P-C).", "PBEsol points of a first look at a cluster (first steps chosen on PET-OMat-S v1.0.0, corrected to them), in the DFT code, 5 runs (101 atoms): 281 to 1,253 s each on 16 vCPUs (AMD EPYC, AMD EPYC 9755, Intel Xeon).", "PBEsol points that relax a cluster, in the DFT code, 4 runs (101 atoms): 130 to 856 s each on 16 vCPUs (AMD EPYC, Intel Xeon 6975P-C).", "PBEsol points that relax a cluster (first steps chosen on PET-OMat-S v1.0.0, corrected to them), in the DFT code, 2 runs (101 atoms): 356 to 357 s each on 16 vCPUs (AMD EPYC).", "PBEsol points that relax a cluster (first steps chosen on PET-MAD-S v1.6.0, corrected to them), in the DFT code (101 atoms): 493 s on 16 vCPUs (Intel Xeon).", "PBEsol points that relax a cluster, with the search for lower states, in the DFT code, 2 runs (101 atoms): 241 to 360 s each on 32 vCPUs (AMD EPYC 9755, Intel Xeon).", "PBEsol points that relax a cluster, with the search for lower states (first steps chosen on PET-OMat-S v1.0.0, corrected to them), in the DFT code (101 atoms): 762 s on 32 vCPUs (AMD EPYC).", "r²SCAN+rVV10 points that relax a cluster, with the search for lower states, in the DFT code, 2 runs (101 atoms): 4,035 to 8,993 s each on 32 vCPUs (Intel Xeon).", "RPBE points that relax a cluster, with the search for lower states, in the DFT code, 2 runs (101 atoms): 826 to 1,808 s each on 32 vCPUs (AMD EPYC, Intel Xeon).", "PBEsol single points of a cluster lifted off its slab, with the search for lower states, in the DFT code, 2 runs (5 atoms): 214 to 246 s each on 8 vCPUs (Intel Xeon)."]}